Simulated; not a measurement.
{"property": "ideal shear strength", "host": "CdSe", "host_structure": "zinc-blende", "load": "shear on (1 1 1) along [-1 -1 2]", "series": ["Ideal strengths of zinc-blende CdSe", "The ideal strength of zinc-blende crystals in shear on (1 1 1) along [-1 -1 2]"], "definition": "The crystal's (1 1 1) planes, whose normal is z, are sheared evenly towards [-1 -1 2], which is x, with its atoms and the other five stresses relaxed. The ideal strength is the first peak of the true stress against the engineering strain, along a path that keeps the cell's periodicity and the symmetry that the load leaves. It is an upper bound for a crystal with no defects, and real ones usually fail far below it.", "method": "r²SCAN, PBEsol and RPBE each relaxed the crystal and followed its own path, in VASP 6.6.1 (a patched build), in a cell of 2 atoms with 4,096 k-points and Gaussian smearing of 0.1 eV. All values are from plane waves to 600 eV and the PAW datasets Cd_GW and Se_GW. Stresses were corrected for the basis's Pulay stress. An optimiser of ours relaxed whatever the load's symmetry leaves free, until what was left should change the stress by about 1% or 0.02 GPa, though a point, even the peak, can be some 6% high where the crystal is about to give way. The highest point was then nudged, within that symmetry, and relaxed again more tightly. A fall of under 2% or 0.03 GPa isn't counted as a peak. The peak is the highest calculated point, so its strain can be off by half a step, and its stress can be about 2% low. HSE06 is a single point at r²SCAN's peak, on 125 k-points. Its stress is the slope of its energy along that path, with r²SCAN's change to the finer mesh added, so it only estimates its own peak. The runs had no spin, and at the highest stress a start from parallel moments found no lower state. r²SCAN's path was tested near its highest stress, and further back if it was unstable there. The test took the phonons by finite displacements (Phonopy), at the 16 wavevectors of a supercell of 32 atoms with 54 k-points, and long waves in every direction from the elastic constants under that stress. It misses instabilities at other wavevectors, and any that has healed by that strain. Wavevectors are in the conventional cell's reciprocal vectors. Gaps are those on the k-mesh. There is no spin–orbit coupling, zero-point motion or temperature.", "known_errors": "On the cases calculated so far, the main method missed its check against published measurements, most of them taken from abstracts or at second hand: a crystal's lowest limit in shear differed from the stress at an indenter's first pop-in by 38% (1.9 GPa) at the median of 22 crystals, and was the higher in 12, and the order was right in 83% of the pairs whose measurements differ by over 30%. In a sample of cases, a finer k-mesh with less smearing moved most peaks by under 1%, but several metals' by up to 7%. Where a curve pauses, the mesh can also decide whether that pause counts as the first peak, and so change the value severalfold. Single points in a second code, our DFT code, on the same structures gave most peak stresses within 2%, and all over 1 GPa within 6%. Where PBEsol's peak was estimated in the same way as HSE06's, as a test, it missed that functional's own by 1% at the median, but by over 10% in a few cases.", "peak_stress_GPa": {"r2SCAN": 4.94, "PBEsol": 4.81, "RPBE": 4.24, "HSE06": 5.3}, "agreement": "The methods span 1.06 GPa, or 22% of their mean size.", "strain_at_the_peak_percent": {"r2SCAN": 38.5, "PBEsol": 38.5, "RPBE": 35.0}, "how_the_path_ends": {"r2SCAN, PBEsol and RPBE": "The stress passes through a smooth peak."}, "earlier_instability": "In r²SCAN the path becomes unstable at about 23.1% strain and 3.37 GPa, which is 68% of its highest stress, by a long elastic wave that runs along about (-0.5, 0, 0.9) in x, y and z and moves the atoms along (0, -1, 0). Beyond that the crystal would leave this path. It may fail there, or turn into a less symmetric form that carries more, which wasn't followed.", "peak_stress_over_modulus_under_this_load_r2SCAN": 0.456, "unstrained_crystal": {"space_group": "F-43m (216)", "conventional_cell_to_which_the_indices_refer": {"r2SCAN": {"a_ang": 6.13}, "PBEsol": {"a_ang": 6.082}, "RPBE": {"a_ang": 6.284}}, "modulus_under_this_load_from_the_elastic_constants_r2SCAN_GPa": 10.8, "the_same_from_a_parabola_through_the_path's_first_three_points_r2SCAN_GPa": 10.8, "structure_r2SCAN": {"cell_ang": [[1.251, -2.167, 3.539], [1.251, 2.167, 3.539], [-2.503, 0.0, 3.539]], "atoms_ang": ["Cd 0.000 0.000 0.000", "Se 0.000 0.000 2.654"]}}, "path_r2SCAN": {"columns": ["strain_percent", "stress_GPa", "energy_meV_per_atom", "volume_change_percent", "strain_along_z_percent", "the_Cd–Se_bond_that_stretches_most_ang", "gap_eV"], "rows": ["0.0 | 0.0 | 0.0 | 0.0 | 0.0 | 2.654 | 1.03", "1.4 | 0.16 | 0.2 | 0.0 | 0.0 | 2.655 | 1.0", "3.5 | 0.41 | 1.2 | 0.0 | 0.0 | 2.655 | 0.97", "7.0 | 0.86 | 5.2 | -0.2 | 0.0 | 2.657 | 0.9", "10.5 | 1.37 | 12.1 | -0.4 | 0.0 | 2.661 | 0.83", "14.0 | 1.91 | 22.3 | -0.7 | 0.2 | 2.668 | 0.76", "17.5 | 2.48 | 36.0 | -1.1 | 0.3 | 2.676 | 0.68", "21.0 | 3.05 | 53.4 | -1.6 | 0.5 | 2.688 | 0.61", "24.5 | 3.59 | 74.5 | -2.1 | 0.9 | 2.703 | 0.55", "28.0 | 4.08 | 99.2 | -2.8 | 1.3 | 2.723 | 0.52", "31.5 | 4.49 | 127.1 | -3.5 | 1.7 | 2.746 | 0.5", "35.0 | 4.79 | 157.7 | -4.4 | 2.1 | 2.773 | 0.5", "38.5 | 4.94 | 190.0 | -5.5 | 2.5 | 2.801 | 0.49", "42.0 | 4.92 | 222.4 | -6.5 | 2.8 | 2.839 | 0.45", "45.5 | 4.69 | 253.8 | -7.8 | 3.0 | 2.876 | 0.35"]}, "tests_of_stability_r2SCAN": {"columns": ["strain_percent", "lowest_phonon", "stiffness_of_the_softest_long_wave_GPa"], "rows": ["21.0 | 0.82 THz at q = (0.5, 0.5, 0) | 0.7", "24.5 | 0.74 THz at q = (0.5, 0.5, 0) | -0.5", "28.0 | 0.64 THz at q = (0.5, 0.5, 0) | -1.8", "31.5 | 0.49 THz at q = (0.5, 0.5, 0) | -3.2", "35.0 | 0.17 THz at q = (0.5, 0.5, 0) | -4.9"]}, "path_PBEsol_strain_percent_and_stress_GPa": "0.0 0.0; 1.4 0.16; 3.5 0.41; 7.0 0.87; 10.5 1.37; 14.0 1.89; 17.5 2.45; 21.0 3.0; 24.5 3.52; 28.0 4.01; 31.5 4.41; 35.0 4.68; 38.5 4.81; 42.0 4.76; 45.5 4.44", "path_RPBE_strain_percent_and_stress_GPa": "0.0 0.0; 1.4 0.16; 3.5 0.4; 7.0 0.85; 10.5 1.33; 14.0 1.83; 17.5 2.34; 21.0 2.85; 24.5 3.32; 28.0 3.73; 31.5 4.04; 35.0 4.24; 38.5 4.18", "at_the_highest_stress_r2SCAN": {"space_group": "Cm (8)", "stresses_xx_yy_zz_yz_xz_xy_GPa_tension_positive": [-0.01, 0.0, -0.01, 0.0, 4.94, 0.0], "bonds_in_the_cell_with_their_lengths_unstrained_and_here_ang": ["1 Cd–Se: 2.65 to 2.80", "2 Cd–Se: 2.65 to 2.69", "1 Cd–Se: 2.65 to 2.63"], "structure": {"cell_ang": [[2.566, -2.079, 3.626], [2.566, 2.079, 3.626], [-1.043, 0.0, 3.626]], "atoms_ang": ["Cd -0.150 0.000 0.125", "Se 1.172 0.000 2.594"]}}, "gaps_there_on_HSE06's_mesh_eV": {"HSE06": 0.82, "r2SCAN": 0.51}, "run_times": ["r²SCAN relaxation of the crystal, in VASP (2 atoms): 182 s on 16 vCPUs (AMD EPYC).", "r²SCAN relaxations along the path, in VASP, 3 runs (2 atoms): 656 to 1,372 s each on 16 vCPUs (AMD EPYC, Intel Xeon).", "r²SCAN single point at the peak, and a trial of moments, in VASP (2 atoms): 705 s on 16 vCPUs (AMD EPYC).", "HSE06 single point at the peak, in VASP (2 atoms): 202 s on 32 vCPUs (AMD EPYC).", "r²SCAN single point at the peak, in VASP (2 atoms): 21 s on 16 vCPUs (AMD EPYC).", "r²SCAN phonons and stiffness of the unstrained crystal, in VASP (32 atoms): 2,410 s on 32 vCPUs (AMD EPYC).", "r²SCAN phonons and stiffness of the strained crystal, in VASP, 5 runs (32 atoms): 3,473 to 6,125 s each on 32 vCPUs (AMD EPYC).", "PBEsol relaxation of the crystal, in VASP (2 atoms): 34 s on 16 vCPUs (Intel Xeon).", "PBEsol relaxations along the path, in VASP (2 atoms): 1,116 s on 16 vCPUs (AMD EPYC).", "RPBE relaxation of the crystal, in VASP (2 atoms): 61 s on 16 vCPUs (AMD EPYC).", "RPBE relaxations along the path, in VASP, 2 runs (2 atoms): 204 to 1,884 s each on 16 vCPUs (AMD EPYC)."]}